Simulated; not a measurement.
{"material": "I4/mcm Mo₂B(211) on F-43m LiAlSi(110)", "family": "metals on semiconductors and insulators", "design": {"substrate": "LiAlSi", "film": "Mo2B", "fit": 1}, "method": "One abrupt interface between two stoichiometric slabs in vacuum, at 0 K, with the film strained to the substrate. Indices are on the axes of each space group's standard setting. Each crystal was relaxed beforehand in r²SCAN+rVV10 in VASP. The learned potential PET-MAD ranked its faces and endings, and with D3 chose the arrangement, and but for magnetic metals and some other magnets set the film's thinning and inner displacements and each slab's far face, which DFT holds as they are. r²SCAN+rVV10 in our DFT code (PAW, 480 eV, dipole correction) relaxed up to 6 Å on each side of the interface, and the same atoms of each slab alone, for up to three pairs of endings. The values are those of the pair with the highest work of separation less the cost of its two cuts, which is the potential's less what the bare slabs gain in DFT. Band edges are those of the unstrained bulk crystals in HSE06, plus any spin–orbit shift from r²SCAN in VASP, lined up by the atoms' potentials in each slab's middle, and followed to the interface along any field there.", "check_against_measurements": {"summary": "The barriers were compared with published measurements on 249 pairs, whatever face was measured and with a pair's two barriers related by its measured gap, and were 0.45 eV off for electrons and 0.53 for holes (root mean square), with the largest misses on wide gaps. Their differences between two substrates under one metal beat predicting none, though for electrons only narrowly without the gaps of over 5 eV, but those between two metals on one substrate didn't: they were 0.44 eV off against 0.38, though 70% of those measured at 0.2 eV or more had the right sign. The works were compared with those of 62 pairs, mostly from liquid drops on ceramics or glass and then raised by 28% (the median by which the solid metals' calculated surface energies exceed their liquids' measured surface tensions), and were 0.76 J/m² too high on average, most of all on nitrides, SiC and diamond, and their differences were worse than predicting none (1.04 against 0.54 J/m²). The dipole is unchecked. Where two metals' barriers were calculated to differ by 0.65 eV or more, the measured difference was typically a third of that, so a ranking of metals is the calculation's, and may not hold in real contacts. The 25 electron barriers that were calculated at 0.6 eV or less, with 1.5 eV or more for holes, were 0.5 eV too low on average. About a fifth of the library was added after this comparison: most of its magnets, ordered alloys and semimetals, every crystal of over 24 atoms, and those with Pr, Nd or a noble gas. Eleven electron barriers with those metals, seven of them Cr's, were then 0.77 eV off, or 0.43 without Cr on BN, which was 2.2 eV too low. Three more were stopped unfinished.", "properties": {"electron barrier": {"bar": "missed, with an error in a change of substrate of 0.63 eV, against a bar of 0.40 and 1.31 for predicting no change", "least_change_taken_as_resolved": "0.65 eV"}, "hole barrier": {"bar": "missed, with an error in a change of substrate of 0.80 eV, against a bar of 0.40 and 1.71 for predicting no change", "least_change_taken_as_resolved": "0.8 eV"}}, "failed": {"a barrier's change between two metals on one substrate": "an error of 0.44 eV, against a bar of 0.40 and 0.38 for predicting no change", "work of separation": "an error in a change of 1.04 J/m², against a bar of 0.45 and 0.54 for predicting no change"}}, "known_limit": "Against measurements of liquid metals on crystals with a gap, this method's works of separation did worse than predicting no change. They are those of ideal, clean faces, and can be many times the measured ones, above all on diamond, SiC and nitrides. Our DFT code often warns that a k-mesh, which is shifted off Γ, lacks the crystal's symmetry. For 107 bulk crystals with that warning, the HSE06 gaps were within 0.1 eV of VASP's. Its effect on the slabs is untested.", "warnings": ["Nothing tests how far the two crystals would react in time, or whether this interface could be grown. Other faces, endings or oxygen contents can give very different values."], "caution": "Some of these results are doubtful; see the notes after them.", "substrate": {"formula": "LiAlSi", "space_group": "F-43m", "lattice_lengths_A": [5.909, 5.909, 5.909], "face": "(110)", "cells_in_the_ending": 1, "outer_planes_before_relaxing": "LiAlSi, LiAlSi at 2.1 Å", "on_the_relaxed_bare_face": "each element's outermost atom lies at a depth of 0.0 Å for Li, 0.3 Å for Si and 0.8 Å for Al", "hse06_gap_eV": 0.46, "r2scan_rvv10_gap_without_spin_orbit_coupling_eV": 0.27, "spin_orbit_coupling_included": false, "bare_ionisation_energy_eV": 4.07, "bare_electron_affinity_eV": 3.61}, "film": {"formula": "Mo2B", "space_group": "I4/mcm", "lattice_lengths_A": [5.533, 5.533, 4.753], "face": "(211)", "cells_in_the_ending": 1, "outer_planes_before_relaxing": "MoB, Mo₂ at 0.5 Å, MoB at 1.0 Å, MoB at 2.3 Å", "on_the_relaxed_bare_face": "each element's outermost atom lies at a depth of 0.0 Å for B and 0.2 Å for Mo", "note": "The lattice lengths are the unstrained crystal's, and the bare levels the strained film's.", "bare_work_function_eV": 4.79}, "fit": "3 cells of Mo₂B(211) on 4 of LiAlSi(110), with [01-1] along [1-1-2], in 98.7 Å² and 240 atoms; the film is strained by +2.6% and −3.2% in the plane and +0.3% along its normal", "values": {"electron_barrier_eV": 0.11, "hole_barrier_eV": 0.36, "work_of_separation_J_per_m2": 3.04, "shortest_distance_across_A": 2.23, "interface_dipole_eV": 1.07}, "standard_errors": {}, "definitions": {"electron_barrier_eV": "The substrate's conduction edge less the Fermi level.", "hole_barrier_eV": "The Fermi level less the substrate's valence edge.", "work_of_separation_J_per_m2": "The energy to part the interface into two relaxed slabs, with the film still strained.", "shortest_distance_across_A": "The shortest distance between an atom of the substrate and one of the film.", "interface_dipole_eV": "How far joining raises the film's levels against the substrate's, from where a common vacuum level puts them."}, "search": ["the learned potential PET-MAD, with D3's dispersion, relaxed 32 placings, and has a work of separation of 3.16 J/m² for this one", "LiAlSi ends, before relaxing and in one cell of its face, in LiAlSi, LiAlSi at 2.1 Å", "Mo₂B ends, before relaxing and in one cell of its face, in MoB, Mo₂ at 0.5 Å, MoB at 1.0 Å, MoB at 2.3 Å"], "other_endings": [], "bonding": "shortest distance across 2.23 Å (B–Si, the film's atom first); contacts within 1.17 times their covalent radii and 0.7 Å of both atoms' shortest: B–Si 1.0 per nm² at 2.23 Å, B–Al 3.0 per nm² at 2.26–2.29 Å, B–Li 4.1 per nm² at 2.28–2.41 Å, Mo–Si 11.1 per nm² at 2.47–2.88 Å, Mo–Al 12.2 per nm² at 2.58–2.96 Å, Mo–Li 7.1 per nm² at 2.67–3.18 Å", "structure": {"cell_A": [[4.178, 5.909, 0.0], [-12.534, 5.909, 0.0], [0.0, 0.0, 48.0]], "symbols": "Li Al Si Li Al Si Li Al Si Li Al Si Li Al Si Li Al Si Li Al Si Li Al Si Li Al Si Li Al Si Li Al Si Li Al Si Li Al Si Li Al Si Li Al Si Li Al Si Li Al Si Li Al Si Li Al Si Li Al Si Li Al Si Li Al Si Li Al Si Li Al Si Li Al Si Li Al Si Li Al Si Li Al Si Li Al Si Li Al Si Li Al Si Li Al Si Li Al Si Li Al Si Li Al Si Li Al Si Li Al Si Li Al Si Li Al Si Li Al Si Li Al Si Li Al Si Li Al Si Li Al Si B Mo Mo Mo Mo B B Mo Mo Mo Mo B B Mo Mo Mo Mo B B Mo Mo Mo Mo B B Mo Mo Mo Mo B B Mo Mo Mo Mo B B Mo Mo Mo Mo B B Mo Mo Mo Mo B B Mo Mo Mo Mo B B Mo Mo Mo Mo B B Mo Mo Mo Mo B B Mo Mo Mo Mo B B Mo Mo Mo Mo B B Mo Mo Mo Mo B B Mo Mo Mo Mo B B Mo Mo Mo Mo B B Mo Mo Mo Mo B B Mo Mo Mo Mo B", "substrate_atoms": 132, "positions_from_the_learned_potential_A": [[-8.35, 6.07, 6.72], [-4.18, 9.25, 7.51], [-6.27, 10.38, 6.97], [-6.27, 8.83, 9.17], [-10.44, 5.86, 9.08], [-4.17, 7.34, 9.11], [-8.36, 5.91, 11.21], [-8.35, 8.87, 11.2], [-6.27, 10.35, 11.22], [-6.27, 8.86, 13.29], [-6.27, 5.91, 13.29], [-8.36, 7.39, 13.29], [-8.36, 5.91, 15.37], [-8.36, 8.86, 15.37], [-6.27, 10.34, 15.37], [-6.27, 8.86, 17.46], [-6.27, 5.91, 17.46], [-8.36, 7.39, 17.46], [-8.36, 5.91, 19.55], [-4.18, 8.86, 19.55], [-6.27, 10.34, 19.55], [-6.27, 8.86, 21.64], [-10.45, 5.91, 21.64], [-4.18, 7.39, 21.64], [-8.36, 5.88, 23.72], [-8.35, 8.85, 23.71], [-6.26, 10.28, 23.73], [-6.24, 9.02, 26.36], [-6.31, 6.2, 25.71], [-8.43, 7.46, 25.78], [-8.89, 5.18, 27.45], [-8.32, 8.36, 28.16], [-7.21, 11.0, 28.0], [-4.18, 6.07, 6.72], [-4.18, 3.34, 7.51], [-6.27, 4.47, 6.97], [-2.09, 8.83, 9.17], [-6.26, 5.86, 9.08], [0.0, 7.34, 9.11], [-4.18, 5.91, 11.21], [-4.18, 8.87, 11.2], [-6.27, 4.44, 11.22], [-2.09, 8.86, 13.29], [-2.09, 5.91, 13.29], [-4.18, 7.39, 13.29], [-4.18, 5.91, 15.37], [-4.18, 8.86, 15.37], [-6.27, 4.43, 15.37], [-6.27, 2.95, 17.46], [-2.09, 5.91, 17.46], [-4.18, 7.39, 17.46], [-4.18, 5.91, 19.55], [-4.18, 2.95, 19.55], [-6.27, 4.43, 19.55], [-2.09, 8.86, 21.64], [-6.27, 5.91, 21.64], [-0.0, 7.39, 21.64], [-4.17, 5.96, 23.73], [-4.12, 8.89, 23.75], [-6.23, 4.45, 23.79], [-4.74, 4.1, 26.4], [-2.14, 5.88, 25.77], [-4.07, 7.54, 25.83], [-3.96, 6.37, 28.12], [-3.08, 8.89, 27.9], [-6.53, 5.41, 28.06], [0.0, 0.16, 6.72], [-8.35, 9.25, 7.51], [2.09, 4.47, 6.97], [-10.44, 8.83, 9.17], [2.09, 5.86, 9.08], [-8.35, 7.34, 9.11], [0.0, 0.01, 11.21], [0.0, 2.97, 11.2], [2.09, 4.44, 11.22], [2.09, 2.95, 13.29], [-10.45, 5.91, 13.29], [-0.0, 1.48, 13.29], [-8.36, 11.82, 15.37], [-0.0, 2.95, 15.37], [2.09, 4.43, 15.37], [2.09, 2.95, 17.46], [-10.45, 5.91, 17.46], [-0.0, 1.48, 17.46], [0.0, 0.0, 19.55], [-8.36, 8.86, 19.55], [2.09, 4.43, 19.55], [2.09, 2.95, 21.64], [2.09, 5.91, 21.64], [-8.36, 7.39, 21.64], [-8.33, 11.77, 23.65], [-0.02, 2.99, 23.68], [2.1, 4.41, 23.64], [2.1, 3.09, 25.83], [-10.57, 6.01, 25.63], [-0.04, 1.51, 25.67], [-1.97, 1.36, 27.74], [0.93, 1.76, 27.97], [2.76, 4.68, 27.85], [0.0, 6.07, 6.72], [0.0, 3.34, 7.51], [-2.09, 4.47, 6.97], [-2.09, 2.92, 9.17], [-2.08, 5.86, 9.08], [0.0, 1.43, 9.11], [0.0, 5.91, 11.21], [-4.18, 2.97, 11.2], [-2.09, 4.44, 11.22], [-2.09, 2.95, 13.29], [2.09, 5.91, 13.29], [-0.0, 7.39, 13.29], [-0.0, 5.91, 15.37], [-4.18, 2.95, 15.37], [-2.09, 4.43, 15.37], [-2.09, 2.95, 17.46], [2.09, 5.91, 17.46], [-0.0, 7.39, 17.46], [-0.0, 5.91, 19.55], [-0.0, 2.95, 19.55], [-2.09, 4.43, 19.55], [-2.09, 2.95, 21.64], [-2.09, 5.91, 21.64], [-0.0, 1.48, 21.64], [-0.04, 5.84, 23.68], [-4.21, 2.91, 23.73], [-2.14, 4.41, 23.69], [-2.06, 3.04, 25.79], [2.15, 5.85, 25.63], [0.02, 7.21, 25.79], [-0.0, 4.76, 27.98], [-0.52, 7.87, 28.08], [-2.72, 3.81, 28.14], [-4.97, 4.12, 41.28], [-0.26, 5.94, 41.09], [-3.11, 2.7, 41.0], [-3.0, 5.36, 40.86], [-1.76, 8.05, 40.66], [-1.1, 3.82, 40.77], [-1.51, 6.3, 39.19], [-5.03, 4.1, 39.03], [-3.81, 6.78, 38.85], [0.53, 7.49, 38.8], [-2.41, 4.2, 38.47], [-1.79, 7.95, 38.32], [-6.35, 4.33, 37.05], [-1.48, 6.17, 36.9], [-4.41, 2.92, 36.6], [-4.38, 5.52, 36.57], [-3.07, 8.18, 36.22], [-2.45, 4.24, 36.04], [-2.77, 6.25, 34.94], [-6.33, 4.29, 34.76], [-0.84, 4.95, 34.41], [-0.82, 7.57, 34.37], [-3.74, 4.32, 34.07], [-3.07, 8.15, 33.91], [-3.44, 2.53, 32.68], [-2.83, 6.29, 32.56], [-5.72, 3.06, 32.21], [-1.41, 3.71, 32.18], [-0.19, 6.38, 31.97], [-3.72, 4.22, 31.76], [-4.16, 6.54, 30.39], [-3.38, 2.38, 30.38], [-2.21, 5.13, 30.14], [-2.18, 7.71, 30.07], [-4.91, 4.37, 29.66], [-0.25, 6.35, 29.72], [-0.79, 2.15, 41.28], [-8.61, 9.88, 41.09], [-11.46, 6.64, 41.0], [1.18, 3.39, 40.86], [2.41, 6.08, 40.66], [-9.46, 7.76, 40.77], [2.67, 4.33, 39.19], [-0.85, 2.13, 39.03], [0.36, 4.81, 38.85], [-7.83, 11.43, 38.8], [-10.77, 8.14, 38.47], [2.39, 5.98, 38.32], [-2.17, 2.36, 37.05], [2.7, 4.2, 36.9], [-0.23, 0.96, 36.6], [-0.2, 3.56, 36.57], [1.11, 6.21, 36.22], [-10.81, 8.18, 36.04], [1.4, 4.28, 34.94], [-2.15, 2.32, 34.76], [-9.2, 8.87, 34.38], [3.37, 5.58, 34.37], [0.45, 2.35, 34.05], [1.13, 6.15, 33.93], [-11.78, 6.46, 32.64], [1.38, 4.32, 32.51], [-1.53, 1.07, 32.25], [-9.8, 7.63, 32.09], [-8.54, 10.31, 31.92], [0.49, 2.25, 31.73], [0.08, 4.69, 30.37], [-11.87, 6.37, 30.28], [1.95, 3.17, 29.91], [2.02, 5.81, 30.02], [-0.82, 2.64, 29.82], [-8.58, 10.24, 29.67], [-9.15, 6.09, 41.28], [-4.43, 7.91, 41.09], [-7.29, 4.67, 41.0], [-7.18, 7.33, 40.86], [-5.94, 10.02, 40.66], [-5.28, 5.79, 40.77], [-5.69, 8.27, 39.19], [-9.21, 6.07, 39.03], [-7.99, 8.75, 38.85], [-3.65, 9.46, 38.8], [-6.59, 6.17, 38.47], [-5.97, 9.92, 38.32], [-10.53, 6.3, 37.05], [-5.66, 8.14, 36.9], [-8.59, 4.89, 36.6], [-8.56, 7.49, 36.57], [-7.25, 10.15, 36.22], [-6.63, 6.21, 36.04], [-6.95, 8.22, 34.94], [-10.51, 6.26, 34.76], [-5.04, 6.91, 34.39], [-5.0, 9.54, 34.35], [-7.91, 6.28, 34.03], [-7.24, 10.09, 33.91], [-7.63, 4.48, 32.61], [-6.99, 8.25, 32.51], [-9.92, 4.99, 32.18], [-5.63, 5.68, 32.11], [-4.39, 8.34, 31.91], [-7.89, 6.15, 31.72], [-8.29, 8.55, 30.43], [-7.68, 4.37, 30.25], [-6.46, 7.04, 29.98], [-6.31, 9.65, 29.88], [-9.23, 6.47, 29.78], [-4.43, 8.2, 29.65]], "relaxed_positions_A": [[-8.35, 6.07, 6.72], [-4.18, 9.25, 7.51], [-6.27, 10.38, 6.97], [-6.27, 8.83, 9.17], [-10.44, 5.86, 9.08], [-4.17, 7.34, 9.11], [-8.36, 5.91, 11.21], [-8.35, 8.87, 11.2], [-6.27, 10.35, 11.22], [-6.27, 8.86, 13.29], [-6.27, 5.91, 13.29], [-8.36, 7.39, 13.29], [-8.36, 5.91, 15.37], [-8.36, 8.86, 15.37], [-6.27, 10.34, 15.37], [-6.27, 8.86, 17.46], [-6.27, 5.91, 17.46], [-8.36, 7.39, 17.46], [-8.36, 5.91, 19.55], [-4.18, 8.86, 19.55], [-6.27, 10.34, 19.55], [-6.27, 8.86, 21.64], [-10.45, 5.91, 21.64], [-4.18, 7.39, 21.64], [-8.36, 5.89, 23.72], [-8.36, 8.85, 23.72], [-6.26, 10.29, 23.74], [-6.31, 9.01, 26.22], [-6.33, 6.18, 25.76], [-8.45, 7.44, 25.8], [-8.88, 5.12, 27.42], [-8.31, 8.37, 28.19], [-7.19, 10.98, 28.01], [-4.18, 6.07, 6.72], [-4.18, 3.34, 7.51], [-6.27, 4.47, 6.97], [-2.09, 8.83, 9.17], [-6.26, 5.86, 9.08], [0.0, 7.34, 9.11], [-4.18, 5.91, 11.21], [-4.18, 8.87, 11.2], [-6.27, 4.44, 11.22], [-2.09, 8.86, 13.29], [-2.09, 5.91, 13.29], [-4.18, 7.39, 13.29], [-4.18, 5.91, 15.37], [-4.18, 8.86, 15.37], [-6.27, 4.43, 15.37], [-6.27, 2.95, 17.46], [-2.09, 5.91, 17.46], [-4.18, 7.39, 17.46], [-4.18, 5.91, 19.55], [-4.18, 2.95, 19.55], [-6.27, 4.43, 19.55], [-2.09, 8.86, 21.64], [-6.27, 5.91, 21.64], [0.0, 7.39, 21.64], [-4.18, 5.98, 23.73], [-4.12, 8.88, 23.76], [-6.24, 4.45, 23.81], [-4.76, 4.09, 26.36], [-2.18, 5.81, 25.81], [-4.07, 7.52, 25.86], [-4.02, 6.37, 28.16], [-3.14, 8.86, 27.92], [-6.55, 5.37, 28.11], [0.0, 0.16, 6.72], [-8.35, 9.25, 7.51], [2.09, 4.47, 6.97], [-10.44, 8.83, 9.17], [2.09, 5.86, 9.08], [-8.35, 7.34, 9.11], [0.0, 0.01, 11.21], [0.0, 2.97, 11.2], [2.09, 4.44, 11.22], [2.09, 2.95, 13.29], [-10.45, 5.91, 13.29], [0.0, 1.48, 13.29], [-8.36, 11.82, 15.37], [0.0, 2.95, 15.37], [2.09, 4.43, 15.37], [2.09, 2.95, 17.46], [-10.45, 5.91, 17.46], [0.0, 1.48, 17.46], [0.0, 0.0, 19.55], [-8.36, 8.86, 19.55], [2.09, 4.43, 19.55], [2.09, 2.95, 21.64], [2.09, 5.91, 21.64], [-8.36, 7.39, 21.64], [-8.34, 11.78, 23.65], [-0.03, 3.0, 23.68], [2.09, 4.42, 23.65], [2.1, 3.09, 25.82], [-10.6, 6.0, 25.65], [-0.04, 1.54, 25.69], [-1.97, 1.38, 27.78], [0.91, 1.77, 27.99], [2.8, 4.69, 27.88], [0.0, 6.07, 6.72], [0.0, 3.34, 7.51], [-2.09, 4.47, 6.97], [-2.09, 2.92, 9.17], [-2.08, 5.86, 9.08], [0.0, 1.43, 9.11], [0.0, 5.91, 11.21], [-4.18, 2.97, 11.2], [-2.09, 4.44, 11.22], [-2.09, 2.95, 13.29], [2.09, 5.91, 13.29], [0.0, 7.39, 13.29], [0.0, 5.91, 15.37], [-4.18, 2.95, 15.37], [-2.09, 4.43, 15.37], [-2.09, 2.95, 17.46], [2.09, 5.91, 17.46], [0.0, 7.39, 17.46], [0.0, 5.91, 19.55], [0.0, 2.95, 19.55], [-2.09, 4.43, 19.55], [-2.09, 2.95, 21.64], [-2.09, 5.91, 21.64], [0.0, 1.48, 21.64], [-0.06, 5.85, 23.68], [-4.23, 2.9, 23.73], [-2.16, 4.4, 23.7], [-2.14, 2.97, 25.75], [2.16, 5.86, 25.65], [-0.04, 7.17, 25.82], [0.0, 4.75, 28.01], [-0.49, 7.91, 28.1], [-2.72, 3.89, 28.12], [-4.97, 4.1, 41.34], [-0.25, 5.93, 41.15], [-3.1, 2.68, 41.06], [-2.99, 5.34, 40.92], [-1.76, 8.03, 40.72], [-1.1, 3.8, 40.82], [-1.51, 6.28, 39.25], [-5.03, 4.08, 39.09], [-3.81, 6.76, 38.9], [0.53, 7.47, 38.86], [-2.41, 4.18, 38.53], [-1.79, 7.94, 38.38], [-6.35, 4.31, 37.11], [-1.48, 6.15, 36.96], [-4.41, 2.91, 36.66], [-4.38, 5.51, 36.63], [-3.07, 8.16, 36.27], [-2.45, 4.23, 36.09], [-2.77, 6.23, 35.0], [-6.32, 4.27, 34.81], [-0.83, 4.93, 34.49], [-0.82, 7.56, 34.4], [-3.71, 4.3, 34.09], [-3.08, 8.17, 33.95], [-3.41, 2.49, 32.72], [-2.81, 6.31, 32.62], [-5.7, 3.04, 32.28], [-1.38, 3.7, 32.22], [-0.16, 6.36, 31.98], [-3.68, 4.22, 31.8], [-4.11, 6.53, 30.44], [-3.37, 2.4, 30.41], [-2.18, 5.15, 30.18], [-2.13, 7.71, 30.07], [-4.88, 4.4, 29.75], [-0.2, 6.36, 29.72], [-0.79, 2.13, 41.34], [-8.61, 9.86, 41.15], [-11.46, 6.62, 41.06], [1.19, 3.37, 40.92], [2.42, 6.06, 40.72], [-9.46, 7.74, 40.82], [2.67, 4.31, 39.25], [-0.85, 2.11, 39.09], [0.37, 4.79, 38.9], [-7.82, 11.41, 38.86], [-10.76, 8.12, 38.53], [2.39, 5.97, 38.38], [-2.17, 2.34, 37.11], [2.7, 4.18, 36.96], [-0.23, 0.94, 36.66], [-0.2, 3.54, 36.63], [1.11, 6.19, 36.27], [-10.8, 8.17, 36.09], [1.41, 4.26, 35.0], [-2.15, 2.3, 34.81], [-9.19, 8.86, 34.46], [3.36, 5.57, 34.4], [0.49, 2.33, 34.07], [1.12, 6.18, 33.96], [-11.76, 6.41, 32.68], [1.38, 4.33, 32.56], [-1.49, 1.07, 32.3], [-9.79, 7.61, 32.12], [-8.52, 10.29, 31.96], [0.52, 2.23, 31.77], [0.11, 4.68, 30.37], [-11.85, 6.37, 30.28], [1.98, 3.18, 29.92], [2.05, 5.79, 30.06], [-0.79, 2.65, 29.87], [-8.54, 10.24, 29.72], [-9.15, 6.07, 41.34], [-4.43, 7.9, 41.15], [-7.28, 4.65, 41.06], [-7.17, 7.31, 40.92], [-5.94, 10.0, 40.72], [-5.28, 5.77, 40.82], [-5.69, 8.25, 39.25], [-9.21, 6.05, 39.09], [-7.99, 8.73, 38.9], [-3.64, 9.44, 38.86], [-6.58, 6.15, 38.53], [-5.97, 9.9, 38.38], [-10.52, 6.28, 37.11], [-5.66, 8.12, 36.96], [-8.58, 4.88, 36.66], [-8.56, 7.48, 36.63], [-7.25, 10.13, 36.27], [-6.62, 6.2, 36.09], [-6.95, 8.2, 35.0], [-10.5, 6.24, 34.81], [-5.02, 6.9, 34.46], [-5.0, 9.52, 34.39], [-7.89, 6.26, 34.05], [-7.24, 10.1, 33.96], [-7.6, 4.44, 32.66], [-6.99, 8.26, 32.56], [-9.9, 4.97, 32.24], [-5.61, 5.65, 32.14], [-4.35, 8.3, 31.93], [-7.87, 6.13, 31.76], [-8.29, 8.52, 30.47], [-7.69, 4.37, 30.28], [-6.41, 7.05, 30.04], [-6.29, 9.64, 29.94], [-9.2, 6.44, 29.81], [-4.4, 8.19, 29.69]], "largest_force_eV_per_A": 0.062}, "notes_on_the_results": {"warnings": ["The joined cell has rearranged, moving an atom of Li in LiAlSi by 2.4 Å, and another search could end elsewhere."]}, "run_times": ["structure search with the learned potential PET-MAD and D3 (240 atoms): 617 s on 16 vCPUs (AMD EPYC).", "r²SCAN+rVV10 potentials and edges of a bulk crystal in our DFT code (3 atoms): 9 s on 16 vCPUs (Intel Xeon).", "HSE06 band edges of a bulk crystal in our DFT code (3 atoms): 5 s on 16 vCPUs (AMD EPYC).", "r²SCAN+rVV10 relaxation of a slab in our DFT code, 3 runs (108 to 240 atoms): 71 to 488 s each on 16 vCPUs (AMD EPYC).", "r²SCAN+rVV10 single point of a slab in our DFT code (240 atoms): 469 s on 60 vCPUs (Intel Xeon).", "r²SCAN+rVV10 single point of a slab in our DFT code, 2 runs (108 to 132 atoms): 173 to 181 s each on 16 vCPUs (AMD EPYC)."]}